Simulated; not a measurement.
{"material": "Pa-3 SrN₂O₆(100) on C2/m HgCdO₂(11-1)", "family": "junctions of semiconductors and insulators", "design": {"substrate": "HgCdO2", "film": "SrN2O6", "fit": 1}, "method": "One abrupt interface between two stoichiometric slabs in vacuum, at 0 K, with the film strained to the substrate. Indices are on the axes of each space group's standard setting. Each crystal was relaxed beforehand in r²SCAN+rVV10 in VASP. The learned potential PET-MAD ranked its faces and endings, and with D3 chose the arrangement, and but for magnetic metals and some other magnets set the film's thinning and inner displacements and each slab's far face, which DFT holds as they are. r²SCAN+rVV10 in our DFT code (PAW, 480 eV, dipole correction) relaxed up to 6 Å on each side of the interface, and the same atoms of each slab alone, for up to three pairs of endings. The values are those of the pair with the highest work of separation less the cost of its two cuts, which is the potential's less what the bare slabs gain in DFT. Band edges are those of the unstrained bulk crystals in HSE06, plus any spin–orbit shift from r²SCAN in VASP, lined up by the atoms' potentials in each slab's middle, and followed to the interface along any field there.", "check_against_measurements": {"summary": "The valence offsets were compared with published measurements on 103 pairs, whatever face was measured, and the conduction offsets on 40, many of them derived from measured gaps. They were 0.91 and 0.93 eV off (root mean square). Half of the valence offsets were within 0.38 eV, but 19 missed by over 1 eV, and the worst by 3.9 eV. Sorted afterwards, those with a face that is said to be made neutral by a partly filled plane, or with a warning of a field, did no better than predicting no change, and those with a gap of over 6 eV were about 1.2 eV off. The work and the dipole are unchecked. About a fifth of the library was added after this comparison: most of its magnets, ordered alloys and semimetals, every crystal of over 24 atoms, and those with Pr, Nd or a noble gas.", "properties": {"valence offset": {"bar": "missed, with a mean error in a change of 0.92 eV, against a bar of 0.35 and 1.76 for predicting no change", "least_change_taken_as_resolved": "0.95 eV"}, "conduction offset": {"bar": "missed, with a mean error in a change of 0.70 eV, against a bar of 0.35 and 1.42 for predicting no change", "least_change_taken_as_resolved": "0.95 eV"}}}, "known_limit": "Our DFT code often warns that a k-mesh, which is shifted off Γ, lacks the crystal's symmetry. For 107 bulk crystals with that warning, the HSE06 gaps were within 0.1 eV of VASP's. Its effect on the slabs is untested.", "warnings": ["Only those faces of SrN₂O₆ that have small cells were tried, so it may have one of lower energy.", "Nothing tests how far the two crystals would react in time, or whether this interface could be grown. Other faces, endings or oxygen contents can give very different values."], "caution": "Some of these results are doubtful; see the notes after them.", "substrate": {"formula": "HgCdO2", "space_group": "C2/m", "lattice_lengths_A": [6.019, 3.463, 6.466], "face": "(11-1)", "cells_in_the_ending": 1, "outer_planes_before_relaxing": "O, HgCd at 0.6 Å, O at 1.1 Å, O at 2.8 Å", "on_the_relaxed_bare_face": "each element's outermost atom lies at a depth of 0.0 Å for O, 0.4 Å for Hg and 0.5 Å for Cd", "hse06_gap_eV": 1.85, "r2scan_rvv10_gap_without_spin_orbit_coupling_eV": 0.79, "spin_orbit_coupling_included": true, "bare_ionisation_energy_eV": 6.23, "bare_electron_affinity_eV": 4.38}, "film": {"formula": "SrN2O6", "space_group": "Pa-3", "lattice_lengths_A": [7.684, 7.684, 7.684], "face": "(100)", "cells_in_the_ending": 1, "outer_planes_before_relaxing": "O₄, N₂ at 0.5 Å, Sr₂O₂ at 1.7 Å, O₂ at 1.9 Å", "on_the_relaxed_bare_face": "each element's outermost atom lies at a depth of 0.0 Å for O, 0.6 Å for N and 2.1 Å for Sr", "note": "The lattice lengths are the unstrained crystal's, and the bare levels the strained film's.", "hse06_gap_eV": 5.78, "r2scan_rvv10_gap_without_spin_orbit_coupling_eV": 4.31, "spin_orbit_coupling_included": true, "bare_ionisation_energy_eV": 9.63, "bare_electron_affinity_eV": 3.85}, "fit": "2 cells of SrN₂O₆(100) on 5 of HgCdO₂(11-1), with [010] along [101], in 115.2 Å² and 340 atoms; the film is strained by +2.2% and −4.5% in the plane and +2.9% along its normal", "values": {"valence_offset_eV": -2.85, "conduction_offset_eV": 1.08, "work_of_separation_J_per_m2": 0.41, "shortest_distance_across_A": 2.39, "interface_dipole_eV": 0.54, "alignment": "straddling (type I), with the lower conduction edge in HgCdO₂ and the higher valence edge in HgCdO₂"}, "standard_errors": {}, "definitions": {"valence_offset_eV": "The film's valence edge less the substrate's.", "conduction_offset_eV": "The film's conduction edge less the substrate's.", "work_of_separation_J_per_m2": "The energy to part the interface into two relaxed slabs, with the film still strained.", "shortest_distance_across_A": "The shortest distance between an atom of the substrate and one of the film.", "interface_dipole_eV": "How far joining raises the film's levels against the substrate's, from where a common vacuum level puts them."}, "search": ["the learned potential PET-MAD, with D3's dispersion, relaxed 32 placings, and has a work of separation of 0.36 J/m² for this one", "HgCdO₂ ends, before relaxing and in one cell of its face, in O, HgCd at 0.6 Å, O at 1.1 Å, O at 2.8 Å", "SrN₂O₆ ends, before relaxing and in one cell of its face, in O₄, N₂ at 0.5 Å, Sr₂O₂ at 1.7 Å, O₂ at 1.9 Å"], "other_endings": [], "bonding": "shortest distance across 2.39 Å (O–Cd, the film's atom first); contacts within 1.17 times their covalent radii and 0.7 Å of both atoms' shortest: O–Cd 1.7 per nm² at 2.39–2.45 Å, Sr–O 1.7 per nm² at 2.56–2.61 Å", "structure": {"cell_A": [[-3.817, 6.635, 0.0], [-13.543, -6.635, 0.0], [0.0, 0.0, 56.0]], "symbols": "O Hg Cd O O Hg Cd O O Hg Cd O O Hg Cd O O Hg Cd O O Hg Cd O O Hg Cd O O Hg Cd O O Hg Cd O O Hg Cd O O Hg Cd O O Hg Cd O O Hg Cd O O Hg Cd O O Hg Cd O O Hg Cd O O Hg Cd O O Hg Cd O O Hg Cd O O Hg Cd O O Hg Cd O O Hg Cd O O Hg Cd O O Hg Cd O O Hg Cd O O Hg Cd O O Hg Cd O O Hg Cd O O Hg Cd O O Hg Cd O O Hg Cd O O Hg Cd O O Hg Cd O O Hg Cd O O Hg Cd O O Hg Cd O O Hg Cd O O Hg Cd O O Hg Cd O O Hg Cd O O O O O N N O O Sr Sr O O N N O O O O O O O O N N O O Sr Sr O O N N O O O O O O O O N N O O Sr Sr O O N N O O O O O O O O N N O O Sr Sr O O N N O O O O O O O O N N O O Sr Sr O O N N O O O O O O O O N N O O Sr Sr O O N N O O O O O O O O N N O O Sr Sr O O N N O O O O O O O O N N O O Sr Sr O O N N O O O O O O O O N N O O Sr Sr O O N N O O O O O O O O N N O O Sr Sr O O N N O O O O", "substrate_atoms": 160, "positions_from_the_learned_potential_A": [[-8.23, -1.39, 7.16], [-11.85, 0.54, 7.53], [-9.95, -2.68, 7.66], [-12.01, 2.47, 7.96], [-9.94, -2.49, 9.93], [-10.12, -0.59, 10.4], [-8.21, -3.92, 10.32], [-13.76, 1.31, 10.87], [-8.21, -3.57, 12.6], [-8.38, -1.67, 13.16], [-13.76, 1.65, 13.16], [-12.02, 0.24, 13.73], [-9.94, -4.56, 15.43], [-10.11, -2.66, 16.0], [-12.01, 0.66, 16.0], [-10.28, -0.76, 16.56], [-12.01, 1.08, 18.26], [-8.36, -3.65, 18.83], [-10.27, -0.34, 18.83], [-8.53, -1.75, 19.39], [-13.73, 0.08, 21.1], [-10.09, -4.65, 21.66], [-8.52, -1.33, 21.66], [-10.26, -2.75, 22.22], [-8.56, -0.96, 23.97], [-12.17, 0.92, 24.38], [-10.31, -2.44, 24.48], [-8.54, -3.78, 24.74], [-10.28, -2.31, 26.84], [-13.84, -0.42, 27.14], [-8.5, -3.67, 27.07], [-10.57, 1.62, 26.8], [-4.76, -1.39, 7.16], [-8.38, 0.54, 7.53], [-6.48, -2.68, 7.66], [-8.54, 2.47, 7.96], [-6.47, -2.49, 9.93], [-6.65, -0.59, 10.4], [-8.55, 2.71, 10.32], [-10.29, 1.31, 10.87], [-8.55, 3.07, 12.6], [-4.91, -1.67, 13.16], [-10.29, 1.65, 13.16], [-8.55, 0.24, 13.73], [-10.28, 2.07, 15.43], [-6.63, -2.66, 16.0], [-8.54, 0.66, 16.0], [-6.8, -0.76, 16.56], [-8.54, 1.08, 18.26], [-8.71, 2.98, 18.83], [-6.8, -0.34, 18.83], [-5.06, -1.75, 19.39], [-10.26, 0.08, 21.1], [-10.43, 1.99, 21.66], [-5.05, -1.33, 21.66], [-6.79, -2.75, 22.22], [-5.07, -0.92, 23.93], [-8.69, 0.97, 24.37], [-6.8, -2.37, 24.48], [-8.79, 2.9, 24.75], [-6.8, -2.12, 26.84], [-10.43, -0.33, 26.95], [-8.82, 3.05, 27.02], [-7.06, 1.76, 27.56], [-5.1, 5.25, 7.16], [-4.9, 0.54, 7.53], [-6.82, 3.95, 7.66], [-5.07, 2.47, 7.96], [-6.82, 4.14, 9.93], [-3.17, -0.59, 10.4], [-5.08, 2.71, 10.32], [-6.82, 1.31, 10.87], [-5.08, 3.07, 12.6], [-5.25, 4.97, 13.16], [-6.82, 1.65, 13.16], [-5.08, 0.24, 13.73], [-6.81, 2.07, 15.43], [-6.98, 3.97, 16.0], [-5.07, 0.66, 16.0], [-3.33, -0.76, 16.56], [-5.06, 1.08, 18.26], [-5.23, 2.98, 18.83], [-3.33, -0.34, 18.83], [-5.4, 4.88, 19.39], [-6.79, 0.08, 21.1], [-6.96, 1.99, 21.66], [-5.4, 5.3, 21.66], [-7.13, 3.89, 22.22], [-5.33, 5.67, 23.93], [-5.23, 0.98, 24.44], [-7.1, 4.34, 24.48], [-5.37, 2.87, 24.95], [-7.18, 4.7, 26.76], [-6.94, -0.18, 27.22], [-5.4, 3.16, 27.2], [-3.71, 1.81, 28.17], [-15.17, -1.39, 7.16], [-1.43, 0.54, 7.53], [-3.35, 3.95, 7.66], [-1.59, 2.47, 7.96], [-3.34, 4.14, 9.93], [-3.52, 6.04, 10.4], [-1.61, 2.71, 10.32], [-3.35, 1.31, 10.87], [-15.15, -3.57, 12.6], [-15.32, -1.67, 13.16], [-3.34, 1.65, 13.16], [-1.61, 0.24, 13.73], [-3.34, 2.07, 15.43], [-3.51, 3.97, 16.0], [-1.6, 0.66, 16.0], [-3.68, 5.88, 16.56], [-1.59, 1.08, 18.26], [-1.76, 2.98, 18.83], [-3.67, 6.3, 18.83], [-15.48, -1.75, 19.39], [-3.32, 0.08, 21.1], [-3.49, 1.99, 21.66], [-15.47, -1.33, 21.66], [-3.66, 3.89, 22.22], [-15.42, -1.05, 23.96], [-1.74, 0.89, 24.53], [-3.62, 4.23, 24.53], [-1.96, 2.74, 25.14], [-3.63, 4.54, 26.86], [-3.54, -0.08, 27.49], [-1.9, 2.97, 27.44], [-13.59, -5.01, 28.23], [-11.7, -1.39, 7.16], [-15.32, 0.54, 7.53], [-13.42, -2.68, 7.66], [-11.66, -4.16, 7.96], [-13.41, -2.49, 9.93], [-13.59, -0.59, 10.4], [-11.68, -3.92, 10.32], [-13.42, -5.33, 10.87], [-11.68, -3.57, 12.6], [-11.85, -1.67, 13.16], [-13.41, -4.98, 13.16], [-15.49, 0.24, 13.73], [-13.41, -4.56, 15.43], [-13.58, -2.66, 16.0], [-15.49, 0.66, 16.0], [-13.75, -0.76, 16.56], [-11.66, -5.56, 18.26], [-11.83, -3.65, 18.83], [-13.74, -0.34, 18.83], [-12.0, -1.75, 19.39], [-13.39, -6.55, 21.1], [-13.56, -4.65, 21.66], [-12.0, -1.33, 21.66], [-13.73, -2.75, 22.22], [-12.03, -1.01, 23.98], [-15.62, 0.84, 24.44], [-13.75, -2.48, 24.52], [-12.05, -3.9, 24.91], [-13.7, -2.38, 26.88], [-3.8, 6.41, 27.49], [-11.96, -3.76, 27.21], [-14.03, 1.52, 27.23], [-9.94, -2.23, 48.43], [-12.95, -3.87, 48.84], [-7.96, -3.1, 48.2], [-12.74, -1.71, 48.69], [-12.68, -2.85, 48.21], [-8.82, -2.25, 47.9], [-12.3, -2.98, 46.98], [-8.55, -1.39, 47.01], [-5.98, -2.19, 46.76], [-11.23, -0.65, 46.72], [-9.92, 1.73, 46.72], [-13.68, 0.66, 46.82], [-9.37, 1.55, 45.6], [-13.55, 1.24, 45.71], [-10.7, -4.79, 45.21], [-9.49, 0.46, 45.02], [-12.46, 1.22, 45.12], [-8.73, 2.47, 45.07], [-6.91, -0.83, 44.67], [-10.54, -2.08, 44.54], [-12.61, -1.46, 44.46], [-7.55, -2.9, 44.65], [-11.67, -2.14, 44.0], [-7.48, -1.77, 44.11], [-11.86, -2.89, 43.02], [-8.01, -1.6, 42.98], [-9.34, -3.91, 42.86], [-7.86, 1.06, 42.86], [-10.64, 1.67, 42.69], [-14.49, 0.42, 42.73], [-10.81, 0.95, 41.67], [-14.92, 0.56, 41.56], [-9.84, 0.35, 41.18], [-10.91, -4.98, 40.98], [-15.51, -0.38, 40.98], [-11.94, 0.82, 41.14], [-10.0, -2.48, 40.62], [-13.6, -3.69, 40.78], [-7.93, -2.96, 40.61], [-12.83, -1.66, 40.78], [-13.0, -2.76, 40.21], [-8.88, -2.35, 40.09], [-12.58, -2.9, 39.02], [-8.73, -1.63, 39.07], [-5.95, -2.26, 38.91], [-11.25, -0.6, 38.91], [-9.91, 1.71, 38.79], [-13.76, 0.43, 38.73], [-9.49, 1.56, 37.62], [-13.6, 1.16, 37.71], [-10.75, -4.88, 37.21], [-9.69, 0.47, 37.01], [-12.48, 1.28, 37.17], [-8.9, 2.51, 37.02], [-6.99, -0.82, 36.83], [-10.58, -2.04, 36.7], [-12.65, -1.56, 36.65], [-7.76, -2.85, 36.84], [-11.69, -2.17, 36.14], [-7.59, -1.76, 36.26], [-11.86, -2.89, 35.12], [-8.01, -1.6, 35.08], [-9.34, -3.91, 34.95], [-7.86, 1.06, 34.95], [-10.64, 1.86, 34.81], [-14.49, 0.35, 34.56], [-10.82, 1.02, 33.91], [-15.0, 0.61, 33.44], [-9.89, 0.27, 33.53], [-11.08, -4.87, 32.98], [-15.58, -0.28, 32.79], [-11.95, 0.9, 33.39], [-10.06, -2.38, 32.79], [-13.8, -3.6, 32.62], [-8.02, -3.05, 32.66], [-13.08, -1.57, 32.8], [-13.19, -2.63, 32.14], [-8.96, -2.37, 32.2], [-12.66, -2.71, 31.0], [-8.78, -1.67, 31.18], [-6.0, -2.25, 31.24], [-11.2, -0.53, 31.31], [-10.12, 1.8, 31.12], [-13.1, 0.88, 30.45], [-9.67, 1.68, 29.94], [-9.46, -4.61, 29.95], [-10.6, -4.11, 29.96], [-9.55, 0.56, 29.45], [-8.49, -3.99, 29.47], [-9.4, 2.73, 29.33], [-3.16, 1.09, 48.43], [-6.18, -0.56, 48.84], [-1.19, 0.22, 48.2], [-5.97, 1.6, 48.69], [-5.9, 0.47, 48.21], [-2.05, 1.07, 47.9], [-5.53, 0.34, 46.98], [-1.78, 1.93, 47.01], [-12.75, -5.51, 46.76], [-4.45, 2.66, 46.72], [-3.14, 5.04, 46.72], [-6.91, 3.98, 46.82], [-16.14, -1.77, 45.6], [-6.78, 4.56, 45.71], [-3.93, -1.48, 45.21], [-2.72, 3.77, 45.02], [-5.68, 4.54, 45.12], [-15.5, -0.85, 45.07], [-13.68, -4.14, 44.67], [-3.77, 1.23, 44.54], [-5.84, 1.86, 44.46], [-0.77, 0.42, 44.65], [-4.9, 1.17, 44.0], [-14.25, -5.09, 44.11], [-5.09, 0.43, 43.02], [-1.24, 1.72, 42.98], [-2.57, -0.6, 42.86], [-14.63, -2.26, 42.86], [-3.86, 4.99, 42.69], [-7.72, 3.73, 42.73], [-4.04, 4.27, 41.67], [-8.14, 3.87, 41.56], [-3.07, 3.66, 41.18], [-4.14, -1.66, 40.98], [-8.74, 2.93, 40.98], [-5.17, 4.14, 41.14], [-3.23, 0.83, 40.62], [-6.83, -0.38, 40.78], [-1.16, 0.36, 40.61], [-6.06, 1.66, 40.78], [-6.23, 0.56, 40.21], [-2.11, 0.97, 40.09], [-5.81, 0.41, 39.02], [-1.95, 1.69, 39.07], [-12.72, -5.58, 38.91], [-4.47, 2.72, 38.91], [-3.14, 5.03, 38.79], [-6.99, 3.75, 38.73], [-16.26, -1.75, 37.62], [-6.82, 4.47, 37.71], [-3.98, -1.56, 37.21], [-2.92, 3.79, 37.01], [-5.7, 4.6, 37.17], [-15.67, -0.81, 37.02], [-13.76, -4.14, 36.83], [-3.8, 1.28, 36.7], [-5.88, 1.76, 36.65], [-0.99, 0.47, 36.84], [-4.92, 1.15, 36.14], [-14.37, -5.07, 36.26], [-5.09, 0.43, 35.12], [-1.24, 1.72, 35.08], [-2.57, -0.6, 34.95], [-14.63, -2.26, 34.95], [-3.92, 4.94, 34.57], [-7.32, 3.61, 34.68], [-4.01, 4.27, 33.51], [-8.01, 3.82, 33.66], [-3.01, 3.64, 33.1], [-4.25, -1.67, 33.16], [-8.68, 2.9, 33.16], [-5.07, 4.25, 32.87], [-3.16, 0.81, 32.65], [-6.92, -0.27, 32.8], [-1.05, 0.32, 32.63], [-6.02, 1.7, 32.76], [-6.23, 0.61, 32.22], [-2.06, 0.79, 32.07], [-5.73, 0.35, 31.09], [-1.97, 1.23, 30.89], [-12.81, -5.37, 30.74], [-4.25, 2.58, 30.79], [-3.47, 5.24, 30.57], [-7.01, 3.28, 30.75], [-15.92, -1.65, 30.02], [-6.83, 4.24, 30.0], [-3.9, -1.52, 29.87], [-15.6, -2.85, 29.83], [-5.74, 4.36, 29.39], [-15.19, -0.72, 29.64]], "relaxed_positions_A": [[-8.23, -1.39, 7.16], [-11.85, 0.54, 7.53], [-9.95, -2.68, 7.66], [-12.01, 2.47, 7.96], [-9.94, -2.49, 9.93], [-10.12, -0.59, 10.4], [-8.21, -3.92, 10.32], [-13.76, 1.31, 10.87], [-8.21, -3.57, 12.6], [-8.38, -1.67, 13.16], [-13.76, 1.65, 13.16], [-12.02, 0.24, 13.73], [-9.94, -4.56, 15.43], [-10.11, -2.66, 16.0], [-12.01, 0.66, 16.0], [-10.28, -0.76, 16.56], [-12.01, 1.08, 18.26], [-8.36, -3.65, 18.83], [-10.27, -0.34, 18.83], [-8.53, -1.75, 19.39], [-13.73, 0.08, 21.1], [-10.09, -4.65, 21.66], [-8.52, -1.33, 21.66], [-10.26, -2.75, 22.22], [-8.57, -0.94, 23.98], [-12.18, 0.94, 24.39], [-10.31, -2.42, 24.47], [-8.55, -3.76, 24.75], [-10.3, -2.29, 26.87], [-13.86, -0.4, 27.17], [-8.5, -3.65, 27.05], [-10.57, 1.63, 26.83], [-4.76, -1.39, 7.16], [-8.38, 0.54, 7.53], [-6.48, -2.68, 7.66], [-8.54, 2.47, 7.96], [-6.47, -2.49, 9.93], [-6.65, -0.59, 10.4], [-8.55, 2.71, 10.32], [-10.29, 1.31, 10.87], [-8.55, 3.07, 12.6], [-4.91, -1.67, 13.16], [-10.29, 1.65, 13.16], [-8.55, 0.24, 13.73], [-10.28, 2.07, 15.43], [-6.63, -2.66, 16.0], [-8.54, 0.66, 16.0], [-6.8, -0.76, 16.56], [-8.54, 1.08, 18.26], [-8.71, 2.98, 18.83], [-6.8, -0.34, 18.83], [-5.06, -1.75, 19.39], [-10.26, 0.08, 21.1], [-10.43, 1.99, 21.66], [-5.05, -1.33, 21.66], [-6.79, -2.75, 22.22], [-5.07, -0.9, 23.94], [-8.69, 0.99, 24.37], [-6.8, -2.34, 24.47], [-8.79, 2.93, 24.75], [-6.79, -2.1, 26.86], [-10.45, -0.32, 26.95], [-8.81, 3.07, 26.99], [-7.04, 1.79, 27.58], [-5.1, 5.25, 7.16], [-4.9, 0.54, 7.53], [-6.82, 3.95, 7.66], [-5.07, 2.47, 7.96], [-6.82, 4.14, 9.93], [-3.17, -0.59, 10.4], [-5.08, 2.71, 10.32], [-6.82, 1.31, 10.87], [-5.08, 3.07, 12.6], [-5.25, 4.97, 13.16], [-6.82, 1.65, 13.16], [-5.08, 0.24, 13.73], [-6.81, 2.07, 15.43], [-6.98, 3.97, 16.0], [-5.07, 0.66, 16.0], [-3.33, -0.76, 16.56], [-5.06, 1.08, 18.26], [-5.23, 2.98, 18.83], [-3.33, -0.34, 18.83], [-5.4, 4.88, 19.39], [-6.79, 0.08, 21.1], [-6.96, 1.99, 21.66], [-5.4, 5.3, 21.66], [-7.13, 3.89, 22.22], [-5.31, 5.68, 23.93], [-5.23, 0.99, 24.45], [-7.1, 4.37, 24.46], [-5.37, 2.89, 24.96], [-7.17, 4.73, 26.76], [-6.92, -0.15, 27.24], [-5.4, 3.19, 27.19], [-3.71, 1.84, 28.21], [-15.17, -1.39, 7.16], [-1.43, 0.54, 7.53], [-3.35, 3.95, 7.66], [-1.59, 2.47, 7.96], [-3.34, 4.14, 9.93], [-3.52, 6.04, 10.4], [-1.61, 2.71, 10.32], [-3.35, 1.31, 10.87], [-15.15, -3.57, 12.6], [-15.32, -1.67, 13.16], [-3.34, 1.65, 13.16], [-1.61, 0.24, 13.73], [-3.34, 2.07, 15.43], [-3.51, 3.97, 16.0], [-1.6, 0.66, 16.0], [-3.68, 5.88, 16.56], [-1.59, 1.08, 18.26], [-1.76, 2.98, 18.83], [-3.67, 6.3, 18.83], [-15.48, -1.75, 19.39], [-3.32, 0.08, 21.1], [-3.49, 1.99, 21.66], [-15.47, -1.33, 21.66], [-3.66, 3.89, 22.22], [-15.43, -1.05, 23.97], [-1.74, 0.9, 24.53], [-3.62, 4.24, 24.51], [-1.96, 2.76, 25.16], [-3.62, 4.55, 26.88], [-3.54, -0.04, 27.49], [-1.9, 2.99, 27.43], [-13.59, -5.0, 28.26], [-11.7, -1.39, 7.16], [-15.32, 0.54, 7.53], [-13.42, -2.68, 7.66], [-11.66, -4.16, 7.96], [-13.41, -2.49, 9.93], [-13.59, -0.59, 10.4], [-11.68, -3.92, 10.32], [-13.42, -5.33, 10.87], [-11.68, -3.57, 12.6], [-11.85, -1.67, 13.16], [-13.41, -4.98, 13.16], [-15.49, 0.24, 13.73], [-13.41, -4.56, 15.43], [-13.58, -2.66, 16.0], [-15.49, 0.66, 16.0], [-13.75, -0.76, 16.56], [-11.66, -5.56, 18.26], [-11.83, -3.65, 18.83], [-13.74, -0.34, 18.83], [-12.0, -1.75, 19.39], [-13.39, -6.55, 21.1], [-13.56, -4.65, 21.66], [-12.0, -1.33, 21.66], [-13.73, -2.75, 22.22], [-12.03, -1.0, 23.99], [-15.63, 0.86, 24.44], [-13.75, -2.46, 24.51], [-12.05, -3.89, 24.91], [-13.71, -2.36, 26.9], [-3.8, 6.42, 27.51], [-11.97, -3.74, 27.2], [-14.04, 1.54, 27.33], [-9.94, -2.23, 48.32], [-12.96, -3.87, 48.73], [-7.96, -3.1, 48.08], [-12.74, -1.71, 48.57], [-12.68, -2.85, 48.1], [-8.82, -2.25, 47.79], [-12.31, -2.98, 46.87], [-8.55, -1.39, 46.89], [-5.98, -2.19, 46.65], [-11.23, -0.65, 46.6], [-9.92, 1.73, 46.61], [-13.68, 0.66, 46.7], [-9.37, 1.55, 45.49], [-13.55, 1.24, 45.6], [-10.71, -4.79, 45.09], [-9.49, 0.46, 44.9], [-12.46, 1.22, 45.0], [-8.73, 2.47, 44.96], [-6.91, -0.83, 44.56], [-10.54, -2.08, 44.42], [-12.61, -1.46, 44.34], [-7.55, -2.9, 44.54], [-11.67, -2.14, 43.89], [-7.49, -1.77, 43.99], [-11.86, -2.89, 42.91], [-8.01, -1.6, 42.87], [-9.34, -3.91, 42.74], [-7.86, 1.06, 42.74], [-10.64, 1.67, 42.58], [-14.49, 0.42, 42.62], [-10.82, 0.95, 41.56], [-14.92, 0.56, 41.44], [-9.85, 0.35, 41.07], [-10.91, -4.98, 40.87], [-15.52, -0.38, 40.87], [-11.94, 0.82, 41.02], [-10.01, -2.48, 40.51], [-13.61, -3.69, 40.67], [-7.93, -2.96, 40.49], [-12.83, -1.66, 40.67], [-13.01, -2.76, 40.09], [-8.89, -2.35, 39.98], [-12.59, -2.9, 38.91], [-8.73, -1.63, 38.96], [-5.95, -2.26, 38.8], [-11.25, -0.6, 38.79], [-9.91, 1.71, 38.67], [-13.76, 0.43, 38.62], [-9.49, 1.56, 37.5], [-13.6, 1.16, 37.6], [-10.75, -4.88, 37.1], [-9.7, 0.47, 36.9], [-12.48, 1.28, 37.06], [-8.91, 2.51, 36.91], [-6.99, -0.82, 36.71], [-10.58, -2.04, 36.58], [-12.65, -1.56, 36.54], [-7.77, -2.85, 36.72], [-11.7, -2.17, 36.03], [-7.6, -1.76, 36.14], [-11.86, -2.89, 35.01], [-8.01, -1.6, 34.96], [-9.34, -3.91, 34.84], [-7.86, 1.06, 34.84], [-10.66, 1.83, 34.73], [-14.44, 0.35, 34.53], [-10.83, 1.0, 33.82], [-14.98, 0.59, 33.4], [-9.89, 0.26, 33.45], [-11.09, -4.89, 32.93], [-15.56, -0.32, 32.79], [-11.95, 0.89, 33.27], [-10.07, -2.37, 32.74], [-13.81, -3.58, 32.54], [-8.02, -3.06, 32.61], [-13.08, -1.55, 32.71], [-13.2, -2.61, 32.06], [-8.96, -2.35, 32.17], [-12.67, -2.7, 30.92], [-8.78, -1.63, 31.16], [-6.04, -2.24, 31.14], [-11.18, -0.54, 31.18], [-10.1, 1.79, 31.07], [-13.02, 0.95, 30.39], [-9.62, 1.68, 29.9], [-9.39, -4.52, 29.97], [-10.53, -4.0, 30.04], [-9.46, 0.56, 29.42], [-8.44, -3.87, 29.48], [-9.32, 2.73, 29.3], [-3.17, 1.09, 48.32], [-6.19, -0.55, 48.73], [-1.19, 0.22, 48.08], [-5.97, 1.6, 48.57], [-5.91, 0.47, 48.1], [-2.05, 1.07, 47.79], [-5.54, 0.34, 46.87], [-1.78, 1.93, 46.89], [-12.75, -5.51, 46.65], [-4.46, 2.66, 46.6], [-3.15, 5.04, 46.61], [-6.91, 3.98, 46.7], [-16.15, -1.77, 45.49], [-6.78, 4.56, 45.6], [-3.93, -1.48, 45.09], [-2.72, 3.77, 44.9], [-5.69, 4.54, 45.0], [-15.5, -0.85, 44.96], [-13.68, -4.14, 44.56], [-3.77, 1.23, 44.42], [-5.84, 1.86, 44.34], [-0.78, 0.42, 44.54], [-4.9, 1.17, 43.89], [-14.26, -5.09, 43.99], [-5.09, 0.43, 42.91], [-1.24, 1.72, 42.87], [-2.57, -0.59, 42.74], [-14.63, -2.26, 42.74], [-3.87, 4.99, 42.58], [-7.72, 3.73, 42.62], [-4.04, 4.27, 41.56], [-8.15, 3.88, 41.44], [-3.07, 3.66, 41.07], [-4.14, -1.66, 40.87], [-8.74, 2.93, 40.87], [-5.17, 4.14, 41.02], [-3.23, 0.83, 40.51], [-6.84, -0.38, 40.67], [-1.16, 0.36, 40.49], [-6.06, 1.66, 40.67], [-6.23, 0.56, 40.09], [-2.11, 0.97, 39.98], [-5.82, 0.41, 38.91], [-1.96, 1.69, 38.96], [-12.73, -5.58, 38.8], [-4.48, 2.72, 38.79], [-3.14, 5.03, 38.67], [-6.99, 3.75, 38.62], [-16.26, -1.75, 37.5], [-6.83, 4.47, 37.6], [-3.98, -1.56, 37.1], [-2.92, 3.79, 36.9], [-5.71, 4.6, 37.06], [-15.68, -0.81, 36.91], [-13.77, -4.14, 36.71], [-3.81, 1.28, 36.58], [-5.88, 1.76, 36.54], [-0.99, 0.47, 36.72], [-4.92, 1.15, 36.03], [-14.37, -5.07, 36.14], [-5.09, 0.43, 35.01], [-1.24, 1.72, 34.96], [-2.57, -0.59, 34.84], [-14.63, -2.26, 34.84], [-3.92, 4.94, 34.52], [-7.35, 3.62, 34.61], [-4.04, 4.29, 33.45], [-8.07, 3.84, 33.61], [-3.05, 3.64, 33.03], [-4.31, -1.65, 33.11], [-8.74, 2.92, 33.11], [-5.12, 4.29, 32.83], [-3.14, 0.8, 32.58], [-6.95, -0.24, 32.72], [-1.02, 0.33, 32.57], [-6.03, 1.72, 32.71], [-6.24, 0.63, 32.16], [-2.03, 0.78, 31.99], [-5.74, 0.38, 31.03], [-1.94, 1.22, 30.82], [-12.78, -5.34, 30.66], [-4.23, 2.57, 30.66], [-3.46, 5.25, 30.5], [-7.04, 3.32, 30.78], [-15.86, -1.64, 30.03], [-6.84, 4.28, 30.02], [-3.91, -1.47, 29.88], [-15.54, -2.84, 29.85], [-5.75, 4.39, 29.4], [-15.09, -0.71, 29.74]], "largest_force_eV_per_A": 0.179}, "notes_on_the_results": {"warnings": ["The joined cell has rearranged, moving an atom of O in SrN₂O₆ by 1.5 Å, and another search could end elsewhere.", "In the joined cell, through much of the slab of SrN₂O₆, some distances between neighbours have changed by about 0.3 Å beyond any strain, so it may no longer have the structure that is named."]}, "run_times": ["structure search with the learned potential PET-MAD and D3 (340 atoms): 2,087 s on 16 vCPUs (AMD EPYC).", "r²SCAN+rVV10 potentials and edges of a bulk crystal in our DFT code, 2 runs (4 to 36 atoms): 4 to 6 s each on 16 vCPUs (AMD EPYC).", "HSE06 band edges of a bulk crystal in our DFT code (4 atoms): 6 s on 16 vCPUs (AMD EPYC).", "HSE06 band edges of a bulk crystal in our DFT code (36 atoms): 16 s on 60 vCPUs (AMD EPYC).", "r²SCAN+rVV10 relaxation of a slab in our DFT code, 4 runs (160 to 340 atoms): 479 to 4,047 s each on 16 vCPUs (Intel Xeon).", "r²SCAN+rVV10 single point of a slab in our DFT code (340 atoms): 568 s on 60 vCPUs (Intel Xeon).", "r²SCAN+rVV10 single point of a slab in our DFT code, 2 runs (160 to 180 atoms): 381 to 549 s each on 16 vCPUs (Intel Xeon)."]}